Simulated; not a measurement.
{"series": "Adsorption of Cl on bixbyite Y₂O₃(111)", "what_changes": "how the surface is ended", "about": "These values are gathered from the members' own records, and the series may have further members that aren't given here. A pair of members is compared in the methods that have both. The methods disagree on it if two put it in opposite orders, each by more than any stated margin, and it's otherwise too close to tell if one is within that margin. Signs are counted likewise. A percentage is null where the mean size is within the margin. Agreement between methods doesn't show that they're right.", "quantities": [{"quantity": "adsorption energy, in eV", "methods_and_checks": ["Plane-wave PAW DFT, with one adsorbate in a periodic slab's cell. A learned potential proposed the poses, r²SCAN+rVV10 relaxed the best, and the other functionals took its lowest structure, which they relaxed again on metals and left as it was elsewhere, so another form may be lower in them. Each value is for the lowest structure found in which the adsorbate stays whole, counted from the clean slab and the free adsorbate, and is negative for binding. A member that reacted in every start, or in effect in its lowest structure, is missing. Reactions weren't searched for and no barrier was calculated, so a member with no remark on a lower product may be only metastable too. Members can also differ in their cell, as each one's coverage shows, and unlike surfaces in their slab's thickness and in how fully they're ended."], "members": [{"member": "bare bixbyite Y₂O₃(111)", "note": "0.5 per nm²; Cl bonded to the surface's Y at 2.84 Å; its class is unchecked against measurements; its own record has a doubt", "r²SCAN+rVV10": -2.84, "rev-vdW-DF2": -2.68, "RPBE-D3": -2.48, "HSE06-D3": -2.67}, {"member": "fluorinated bixbyite Y₂O₃(111), with 3.1 bridging F per nm²", "note": "0.5 per nm²; Cl bonded to the surface's Y at 2.92 Å; this state may have a partly filled band, so its energy may depend more than usual on the coverage; its class is unchecked against measurements; its own record has a doubt", "r²SCAN+rVV10": -2.2, "rev-vdW-DF2": -2.28, "RPBE-D3": -2.1, "HSE06-D3": -1.52}, {"member": "fluorinated bixbyite Y₂O₃(111), with 9.3 F per nm²", "note": "0.5 per nm²; Cl bonded to the surface's Y at 2.59 Å; this state may have a partly filled band, so its energy may depend more than usual on the coverage; its class is unchecked against measurements; its own record has a doubt", "rev-vdW-DF2": -1.41, "RPBE-D3": -1.15, "HSE06-D3": -0.6}, {"member": "hydroxylated bixbyite Y₂O₃(111), with 3.1 bridging OH per nm²", "note": "0.5 per nm²; Cl bonded to the surface's Y at 2.98 Å; its class is unchecked against measurements; its own record has a doubt", "r²SCAN+rVV10": -2.43, "rev-vdW-DF2": -2.36, "RPBE-D3": -2.17, "HSE06-D3": -2.13}]}]}